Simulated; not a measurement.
{"material": "R-3 CaPdF₆(11-20) on P4/nmm PrOCl(001)", "family": "junctions of semiconductors and insulators", "design": {"substrate": "PrOCl", "film": "CaPdF6", "fit": 1}, "method": "One abrupt interface between two stoichiometric slabs in vacuum, at 0 K, with the film strained to the substrate. Indices are on the axes of each space group's standard setting. Each crystal was relaxed beforehand in r²SCAN+rVV10 in VASP. The learned potential PET-MAD ranked its faces and endings, and with D3 chose the arrangement, and but for magnetic metals and some other magnets set the film's thinning and inner displacements and each slab's far face, which DFT holds as they are. r²SCAN+rVV10 in our DFT code (PAW, 480 eV, dipole correction) relaxed up to 6 Å on each side of the interface, and the same atoms of each slab alone, for up to three pairs of endings. The values are those of the pair with the highest work of separation less the cost of its two cuts, which is the potential's less what the bare slabs gain in DFT. Band edges are those of the unstrained bulk crystals in HSE06, plus any spin–orbit shift from r²SCAN in VASP, lined up by the atoms' potentials in each slab's middle, and followed to the interface along any field there.", "check_against_measurements": {"summary": "The valence offsets were compared with published measurements on 103 pairs, whatever face was measured, and the conduction offsets on 40, many of them derived from measured gaps. They were 0.91 and 0.93 eV off (root mean square). Half of the valence offsets were within 0.38 eV, but 19 missed by over 1 eV, and the worst by 3.9 eV. Sorted afterwards, those with a face that is said to be made neutral by a partly filled plane, or with a warning of a field, did no better than predicting no change, and those with a gap of over 6 eV were about 1.2 eV off. The work and the dipole are unchecked. About a fifth of the library was added after this comparison: most of its magnets, ordered alloys and semimetals, every crystal of over 24 atoms, and those with Pr, Nd or a noble gas.", "properties": {"valence offset": {"bar": "missed, with a mean error in a change of 0.92 eV, against a bar of 0.35 and 1.76 for predicting no change", "least_change_taken_as_resolved": "0.95 eV"}, "conduction offset": {"bar": "missed, with a mean error in a change of 0.70 eV, against a bar of 0.35 and 1.42 for predicting no change", "least_change_taken_as_resolved": "0.95 eV"}}}, "known_limit": "Our DFT code often warns that a k-mesh, which is shifted off Γ, lacks the crystal's symmetry. For 107 bulk crystals with that warning, the HSE06 gaps were within 0.1 eV of VASP's. Its effect on the slabs is untested.", "warnings": ["The 4f electrons of Pr are held in the core, as for a trivalent atom, by pslibrary's PAW files with an added f projector that was set by agreement with VASP.", "In real PrOCl, 4f levels can lie inside this gap, which may then be narrower by over 1 eV, with a higher valence edge, and neither code has them.", "Nothing tests how far the two crystals would react in time, or whether this interface could be grown. Other faces, endings or oxygen contents can give very different values."], "caution": "Some of these results are doubtful; see the notes after them.", "substrate": {"formula": "PrOCl", "space_group": "P4/nmm", "lattice_lengths_A": [4.068, 4.068, 6.804], "face": "(001)", "cells_in_the_ending": 1, "outer_planes_before_relaxing": "Cl, Pr at 1.3 Å, O₂ at 2.5 Å", "on_the_relaxed_bare_face": "each element's outermost atom lies at a depth of 0.0 Å for Cl, 1.4 Å for Pr and 2.6 Å for O", "hse06_gap_eV": 5.89, "r2scan_rvv10_gap_without_spin_orbit_coupling_eV": 4.99, "spin_orbit_coupling_included": true, "bare_ionisation_energy_eV": 7.98, "bare_electron_affinity_eV": 2.09}, "film": {"formula": "CaPdF6", "space_group": "R-3", "lattice_lengths_A": [5.058, 5.058, 14.7], "face": "(11-20)", "cells_in_the_ending": 1, "outer_planes_before_relaxing": "F, F₂ at 0.8 Å, CaPd at 1.5 Å, F₃ at 2.4 Å (the cut goes through a plane of F₃, and leaves it partly filled, with F)", "on_the_relaxed_bare_face": "each element's outermost atom lies at a depth of 0.0 Å for F, 1.2 Å for Ca and 1.2 Å for Pd", "note": "The lattice lengths are the unstrained crystal's, and the bare levels the strained film's.", "hse06_gap_eV": 4.43, "r2scan_rvv10_gap_without_spin_orbit_coupling_eV": 2.65, "spin_orbit_coupling_included": true, "bare_ionisation_energy_eV": 10.05, "bare_electron_affinity_eV": 5.61}, "fit": "2 cells of CaPdF₆(11-20) on 5 of PrOCl(001), with [1-10-1] along [110], in 82.7 Å² and 218 atoms; the film is strained by +1.2% and −4.8% in the plane and +0.8% along its normal", "values": {"valence_offset_eV": -2.51, "conduction_offset_eV": -3.97, "work_of_separation_J_per_m2": 0.41, "shortest_distance_across_A": 2.48, "interface_dipole_eV": -0.45, "alignment": "staggered (type II), with the lower conduction edge in CaPdF₆ and the higher valence edge in PrOCl"}, "standard_errors": {}, "definitions": {"valence_offset_eV": "The film's valence edge less the substrate's.", "conduction_offset_eV": "The film's conduction edge less the substrate's.", "work_of_separation_J_per_m2": "The energy to part the interface into two relaxed slabs, with the film still strained.", "shortest_distance_across_A": "The shortest distance between an atom of the substrate and one of the film.", "interface_dipole_eV": "How far joining raises the film's levels against the substrate's, from where a common vacuum level puts them."}, "search": ["the learned potential PET-MAD, with D3's dispersion, relaxed 32 placings, and has a work of separation of 0.75 J/m² for this one", "PrOCl ends, before relaxing and in one cell of its face, in Cl, Pr at 1.3 Å, O₂ at 2.5 Å", "CaPdF₆ ends, before relaxing and in one cell of its face, in F, F₂ at 0.8 Å, CaPd at 1.5 Å, F₃ at 2.4 Å (the cut goes through a plane of F₃, and leaves it partly filled, with F)", "the potential has no spin, and was given La in place of Pr"], "other_endings": [], "bonding": "shortest distance across 2.48 Å (F–Pr, the film's atom first); contacts within 1.17 times their covalent radii and 0.7 Å of both atoms' shortest: F–Pr 3.6 per nm² at 2.48–3.00 Å, Ca–Cl 2.4 per nm² at 2.82–2.89 Å", "structure": {"cell_A": [[4.068, 4.068, 0.0], [-12.204, 8.136, 0.0], [0.0, 0.0, 56.0]], "symbols": "Cl Pr O O Pr Cl Cl Pr O O Pr Cl Cl Pr O O Pr Cl Cl Pr O O Pr Cl Cl Pr O O Pr Cl Cl Pr O O Pr Cl Cl Pr O O Pr Cl Cl Pr O O Pr Cl Cl Pr O O Pr Cl Cl Pr O O Pr Cl Cl Pr O O Pr Cl Cl Pr O O Pr Cl Cl Pr O O Pr Cl Cl Pr O O Pr Cl Cl Pr O O Pr Cl F F F Ca Pd F F F F F F Ca Pd F F F F F F Ca Pd F F F F F F Ca Pd F F F F F F Ca Pd F F F F F F Ca Pd F F F F F F Ca Pd F F F F F F Ca Pd F F F F F F Ca Pd F F F F F F Ca Pd F F F F F F Ca Pd F F F F F F Ca Pd F F F F F F Ca Pd F F F F F F Ca Pd F F F F F F Ca Pd F F F F F F Ca Pd F F F", "substrate_atoms": 90, "positions_from_the_learned_potential_A": [[-6.1, 8.14, 7.54], [-8.13, 10.17, 8.97], [-8.13, 8.14, 10.2], [-6.1, 10.17, 10.19], [-6.1, 8.14, 11.42], [-8.14, 10.17, 12.79], [-6.1, 8.14, 14.54], [-8.14, 10.17, 15.87], [-8.14, 8.14, 17.07], [-6.1, 10.17, 17.07], [-6.1, 8.14, 18.27], [-8.14, 10.17, 19.6], [-6.1, 8.14, 21.34], [-8.12, 10.18, 22.85], [-8.13, 8.17, 24.07], [-6.11, 10.19, 24.08], [-6.05, 8.1, 25.34], [-8.38, 10.5, 26.81], [-2.03, 4.07, 7.54], [-4.06, 6.1, 8.97], [-4.06, 4.07, 10.2], [-2.03, 6.1, 10.19], [-2.03, 4.07, 11.42], [-4.07, 6.1, 12.79], [-2.03, 4.07, 14.54], [-4.07, 6.1, 15.87], [-4.07, 4.07, 17.07], [-2.03, 6.1, 17.07], [-2.03, 4.07, 18.27], [-4.07, 6.1, 19.6], [-2.03, 4.07, 21.34], [-4.08, 6.1, 22.75], [-4.08, 4.07, 23.94], [-2.06, 6.09, 23.91], [-2.06, 4.05, 25.25], [-3.99, 6.03, 26.59], [-6.1, 4.07, 7.54], [-8.13, 6.1, 8.97], [-4.06, 8.14, 10.2], [-6.1, 6.1, 10.19], [-6.1, 4.07, 11.42], [-8.14, 6.1, 12.79], [-6.1, 4.07, 14.54], [-8.14, 6.1, 15.87], [-4.07, 8.14, 17.07], [-6.1, 6.1, 17.07], [-6.1, 4.07, 18.27], [-8.14, 6.1, 19.6], [-6.1, 4.07, 21.34], [-8.14, 6.12, 22.88], [-4.07, 8.12, 23.96], [-6.08, 6.1, 23.95], [-2.04, 8.12, 25.19], [-7.97, 6.04, 26.42], [-10.17, 8.14, 7.54], [0.0, 2.03, 8.97], [-12.2, 8.14, 10.2], [-10.17, 10.17, 10.19], [-10.17, 8.14, 11.42], [-0.0, 2.03, 12.79], [-10.17, 8.14, 14.54], [-0.0, 2.03, 15.87], [0.0, 0.0, 17.07], [2.03, 2.03, 17.07], [-10.17, 8.14, 18.27], [-0.0, 2.03, 19.6], [-10.17, 8.14, 21.34], [0.02, 2.02, 22.83], [-12.18, 8.13, 24.02], [-10.14, 10.17, 24.0], [-10.16, 8.16, 25.3], [0.16, 1.99, 26.47], [2.03, 4.07, 7.54], [0.0, 6.1, 8.97], [0.01, 4.07, 10.2], [-2.03, 2.03, 10.19], [2.04, 4.07, 11.42], [-0.0, 6.1, 12.79], [2.03, 4.07, 14.54], [-0.0, 6.1, 15.87], [-0.0, 4.07, 17.07], [-2.03, 2.03, 17.07], [2.03, 4.07, 18.27], [-0.0, 6.1, 19.6], [2.03, 4.07, 21.34], [-0.02, 6.08, 22.8], [-0.0, 4.05, 23.97], [-2.04, 2.02, 23.99], [1.99, 4.11, 25.3], [-0.21, 6.11, 26.33], [-2.09, 5.56, 48.46], [0.69, 2.29, 48.25], [-4.77, 3.69, 47.99], [-0.47, 4.12, 47.28], [-10.43, 9.12, 47.26], [0.11, 0.28, 46.53], [-1.33, 5.89, 46.13], [1.36, 5.05, 46.32], [1.8, 2.35, 45.92], [-3.26, 3.57, 45.77], [-0.83, 2.79, 45.56], [-8.58, 11.26, 44.78], [-2.46, 2.13, 44.79], [0.0, 5.54, 43.99], [2.47, 4.79, 43.83], [-2.73, 6.11, 43.67], [-2.25, 3.32, 43.32], [0.61, 2.58, 43.15], [-5.0, 3.98, 42.91], [-0.51, 4.26, 42.19], [-10.68, 9.35, 42.19], [-0.08, 0.48, 41.46], [-1.64, 5.92, 41.24], [1.32, 5.13, 41.14], [1.74, 2.37, 40.68], [-3.45, 3.61, 40.59], [-0.93, 2.96, 40.36], [-8.64, 11.38, 39.64], [-2.54, 2.23, 39.64], [-0.08, 5.57, 38.91], [2.43, 4.91, 38.69], [-2.75, 6.15, 38.59], [-2.33, 3.39, 38.13], [0.62, 2.59, 38.04], [-5.0, 3.98, 37.82], [-0.51, 4.26, 37.09], [-10.68, 9.35, 37.09], [-0.08, 0.48, 36.36], [-1.64, 5.92, 36.14], [1.32, 5.13, 36.05], [1.74, 2.37, 35.59], [-3.45, 3.61, 35.49], [-0.93, 2.96, 35.27], [-8.64, 11.38, 34.54], [-2.54, 2.23, 34.54], [-0.1, 5.62, 33.74], [2.39, 4.89, 33.56], [-2.71, 6.3, 33.58], [-2.32, 3.43, 33.04], [0.51, 2.6, 32.96], [-4.84, 4.07, 32.43], [-0.52, 4.32, 32.02], [-10.77, 9.34, 32.04], [-0.18, 0.34, 31.47], [-1.88, 5.91, 31.05], [1.17, 5.03, 30.52], [1.49, 2.37, 30.48], [-2.22, 3.67, 30.33], [-0.65, 1.63, 29.27], [3.25, 3.38, 29.63], [-2.46, 2.2, 29.11], [-4.26, 2.92, 29.1], [1.61, 4.62, 27.98], [-2.03, 3.52, 27.73], [-10.22, 7.59, 48.46], [-3.37, 8.4, 48.25], [-8.84, 9.79, 47.99], [-8.6, 6.16, 47.28], [-2.3, 7.08, 47.26], [-3.95, 6.38, 46.53], [-9.47, 7.92, 46.13], [-6.77, 7.08, 46.32], [-6.34, 4.38, 45.92], [-7.32, 9.67, 45.77], [-4.9, 8.89, 45.56], [-4.51, 5.16, 44.78], [-6.53, 8.23, 44.79], [-8.13, 7.58, 43.99], [-5.67, 6.83, 43.83], [-10.87, 8.15, 43.67], [-6.32, 9.42, 43.32], [-3.46, 8.68, 43.15], [-9.06, 10.08, 42.91], [-8.64, 6.29, 42.19], [-2.54, 7.31, 42.19], [-4.15, 6.58, 41.46], [-9.77, 7.96, 41.24], [-6.82, 7.16, 41.14], [-6.4, 4.41, 40.68], [-7.52, 9.71, 40.59], [-5.0, 9.06, 40.36], [-4.57, 5.28, 39.64], [-6.61, 8.33, 39.64], [-8.22, 7.6, 38.91], [-5.71, 6.94, 38.69], [-10.89, 8.18, 38.59], [-6.4, 9.49, 38.13], [-3.45, 8.7, 38.04], [-9.06, 10.08, 37.82], [-8.64, 6.29, 37.09], [-2.54, 7.31, 37.09], [-4.15, 6.58, 36.36], [-9.77, 7.96, 36.14], [-6.82, 7.16, 36.05], [-6.4, 4.41, 35.59], [-7.52, 9.71, 35.49], [-5.0, 9.06, 35.27], [-4.57, 5.28, 34.54], [-6.61, 8.33, 34.54], [-8.21, 7.59, 33.78], [-5.64, 6.97, 33.62], [-10.84, 8.22, 33.57], [-6.42, 9.54, 33.06], [-3.25, 8.91, 32.98], [-9.14, 10.17, 32.61], [-8.73, 6.31, 31.97], [-2.55, 7.43, 32.04], [-4.26, 6.76, 31.53], [-9.86, 8.0, 31.02], [-6.96, 7.51, 31.19], [-6.44, 4.43, 30.45], [-7.51, 9.85, 29.85], [-4.98, 9.03, 30.16], [-4.3, 5.02, 30.17], [-6.59, 8.19, 29.47], [-8.22, 7.47, 28.84], [-5.61, 6.58, 29.06], [-6.17, 8.75, 27.65]], "relaxed_positions_A": [[-6.1, 8.14, 7.54], [-8.13, 10.17, 8.97], [-8.13, 8.14, 10.2], [-6.1, 10.17, 10.19], [-6.1, 8.14, 11.42], [-8.14, 10.17, 12.79], [-6.1, 8.14, 14.54], [-8.14, 10.17, 15.87], [-8.14, 8.14, 17.07], [-6.1, 10.17, 17.07], [-6.1, 8.14, 18.27], [-8.14, 10.17, 19.6], [-6.1, 8.14, 21.34], [-8.13, 10.17, 22.7], [-8.14, 8.17, 23.98], [-6.13, 10.18, 23.98], [-6.08, 8.1, 25.15], [-8.44, 10.64, 26.8], [-2.03, 4.07, 7.54], [-4.06, 6.1, 8.97], [-4.06, 4.07, 10.2], [-2.03, 6.1, 10.19], [-2.03, 4.07, 11.42], [-4.07, 6.1, 12.79], [-2.03, 4.07, 14.54], [-4.07, 6.1, 15.87], [-4.07, 4.07, 17.07], [-2.03, 6.1, 17.07], [-2.03, 4.07, 18.27], [-4.07, 6.1, 19.6], [-2.03, 4.07, 21.34], [-4.09, 6.1, 22.62], [-4.08, 4.07, 23.84], [-2.08, 6.08, 23.83], [-2.06, 4.05, 25.08], [-4.02, 5.93, 26.66], [-6.1, 4.07, 7.54], [-8.13, 6.1, 8.97], [-4.06, 8.14, 10.2], [-6.1, 6.1, 10.19], [-6.1, 4.07, 11.42], [-8.14, 6.1, 12.79], [-6.1, 4.07, 14.54], [-8.14, 6.1, 15.87], [-4.07, 8.14, 17.07], [-6.1, 6.1, 17.07], [-6.1, 4.07, 18.27], [-8.14, 6.1, 19.6], [-6.1, 4.07, 21.34], [-8.16, 6.12, 22.75], [-4.09, 8.11, 23.88], [-6.09, 6.1, 23.87], [-2.04, 8.12, 25.02], [-7.93, 5.98, 26.4], [-10.17, 8.14, 7.54], [0.0, 2.03, 8.97], [-12.2, 8.14, 10.2], [-10.17, 10.17, 10.19], [-10.17, 8.14, 11.42], [0.0, 2.03, 12.79], [-10.17, 8.14, 14.54], [0.0, 2.03, 15.87], [0.0, 0.0, 17.07], [2.03, 2.03, 17.07], [-10.17, 8.14, 18.27], [0.0, 2.03, 19.6], [-10.17, 8.14, 21.34], [-0.01, 2.02, 22.67], [-12.21, 8.13, 23.89], [-10.16, 10.17, 23.89], [-10.21, 8.17, 25.11], [0.15, 2.01, 26.44], [2.03, 4.07, 7.54], [0.0, 6.1, 8.97], [0.01, 4.07, 10.2], [-2.03, 2.03, 10.19], [2.04, 4.07, 11.42], [0.0, 6.1, 12.79], [2.03, 4.07, 14.54], [0.0, 6.1, 15.87], [0.0, 4.07, 17.07], [-2.03, 2.03, 17.07], [2.03, 4.07, 18.27], [0.0, 6.1, 19.6], [2.03, 4.07, 21.34], [-0.02, 6.09, 22.67], [-0.03, 4.05, 23.85], [-2.05, 2.03, 23.87], [1.98, 4.1, 25.09], [-0.2, 6.08, 26.26], [-1.99, 5.47, 48.34], [0.79, 2.21, 48.14], [-4.68, 3.6, 47.88], [-0.37, 4.04, 47.17], [-10.34, 9.03, 47.15], [0.21, 0.19, 46.41], [-1.24, 5.8, 46.01], [1.46, 4.96, 46.2], [1.9, 2.27, 45.8], [-3.16, 3.48, 45.65], [-0.74, 2.71, 45.44], [-8.48, 11.17, 44.66], [-2.36, 2.05, 44.67], [0.1, 5.46, 43.87], [2.57, 4.71, 43.72], [-2.64, 6.03, 43.55], [-2.15, 3.24, 43.2], [0.71, 2.5, 43.03], [-4.9, 3.89, 42.79], [-0.41, 4.18, 42.07], [-10.58, 9.26, 42.07], [0.01, 0.4, 41.34], [-1.54, 5.84, 41.12], [1.41, 5.05, 41.02], [1.84, 2.29, 40.56], [-3.35, 3.53, 40.47], [-0.83, 2.87, 40.25], [-8.55, 11.29, 39.52], [-2.44, 2.14, 39.52], [0.01, 5.48, 38.79], [2.53, 4.82, 38.57], [-2.66, 6.06, 38.48], [-2.23, 3.3, 38.02], [0.72, 2.51, 37.92], [-4.9, 3.89, 37.7], [-0.41, 4.18, 36.97], [-10.58, 9.26, 36.97], [0.01, 0.4, 36.24], [-1.54, 5.84, 36.02], [1.41, 5.05, 35.93], [1.84, 2.29, 35.47], [-3.35, 3.53, 35.37], [-0.83, 2.87, 35.15], [-8.55, 11.29, 34.42], [-2.44, 2.14, 34.42], [0.03, 5.49, 33.64], [2.52, 4.83, 33.47], [-2.68, 6.17, 33.39], [-2.22, 3.32, 32.93], [0.6, 2.57, 32.93], [-4.89, 4.01, 32.57], [-0.43, 4.19, 31.8], [-10.69, 9.34, 31.96], [-0.1, 0.37, 31.35], [-1.45, 5.99, 31.01], [1.24, 5.12, 30.5], [1.6, 2.46, 30.49], [-2.36, 3.83, 30.25], [-0.64, 1.89, 29.37], [3.27, 3.54, 29.38], [-2.46, 2.32, 29.07], [-4.3, 2.89, 28.95], [1.69, 4.75, 28.0], [-2.09, 3.62, 27.71], [-10.13, 7.51, 48.34], [-3.28, 8.31, 48.14], [-8.74, 9.71, 47.88], [-8.51, 6.07, 47.17], [-2.2, 7.0, 47.15], [-3.86, 6.3, 46.41], [-9.37, 7.84, 46.01], [-6.68, 7.0, 46.2], [-6.24, 4.3, 45.8], [-7.23, 9.59, 45.65], [-4.81, 8.81, 45.44], [-4.41, 5.07, 44.66], [-6.43, 8.15, 44.67], [-8.04, 7.49, 43.87], [-5.57, 6.74, 43.72], [-10.77, 8.06, 43.55], [-6.22, 9.34, 43.2], [-3.36, 8.6, 43.03], [-8.97, 9.99, 42.79], [-8.55, 6.21, 42.07], [-2.44, 7.23, 42.07], [-4.06, 6.5, 41.34], [-9.68, 7.87, 41.12], [-6.72, 7.08, 41.02], [-6.3, 4.32, 40.56], [-7.42, 9.63, 40.47], [-4.9, 8.98, 40.25], [-4.48, 5.19, 39.52], [-6.51, 8.24, 39.52], [-8.12, 7.52, 38.79], [-5.61, 6.86, 38.57], [-10.79, 8.1, 38.48], [-6.3, 9.41, 38.02], [-3.35, 8.61, 37.92], [-8.97, 9.99, 37.7], [-8.55, 6.21, 36.97], [-2.44, 7.23, 36.97], [-4.06, 6.5, 36.24], [-9.68, 7.87, 36.02], [-6.72, 7.08, 35.93], [-6.3, 4.32, 35.47], [-7.42, 9.63, 35.37], [-4.9, 8.98, 35.15], [-4.48, 5.19, 34.42], [-6.51, 8.24, 34.42], [-8.11, 7.51, 33.68], [-5.57, 6.88, 33.48], [-10.77, 8.15, 33.44], [-6.31, 9.5, 32.99], [-3.4, 8.72, 32.78], [-9.05, 10.09, 32.58], [-8.65, 6.27, 31.74], [-2.45, 7.34, 31.9], [-4.01, 6.56, 31.13], [-9.81, 8.02, 30.93], [-7.0, 7.67, 31.12], [-6.27, 4.43, 30.4], [-7.49, 10.0, 29.78], [-4.99, 9.0, 29.97], [-4.31, 5.13, 29.41], [-6.69, 8.3, 29.35], [-8.37, 7.64, 28.83], [-5.88, 6.61, 28.95], [-6.3, 8.78, 27.53]], "largest_force_eV_per_A": 0.019}, "notes_on_the_results": {"warnings": ["CaPdF₆'s bare levels, and so the dipole, are those of its partly filled plane, and may be far from a real surface's. So may the line-up, where the crystals hardly bond.", "The joined cell has rearranged, moving an atom of F in CaPdF₆ by 1.5 Å, and another search could end elsewhere."]}, "run_times": ["structure search with the learned potential PET-MAD and D3 (218 atoms): 546 s on 16 vCPUs (AMD EPYC).", "r²SCAN+rVV10 potentials and edges of a bulk crystal in our DFT code, 2 runs (6 to 8 atoms): 6 to 11 s each on 16 vCPUs (AMD EPYC, Intel Xeon).", "HSE06 band edges of a bulk crystal in our DFT code (6 atoms): 62 s on 16 vCPUs (AMD EPYC).", "HSE06 band edges of a bulk crystal in our DFT code (8 atoms): 24 s on 16 vCPUs (AMD EPYC).", "r²SCAN+rVV10 relaxation of a slab in our DFT code, 3 runs (90 to 218 atoms): 279 to 1,759 s each on 16 vCPUs (AMD EPYC, Intel Xeon).", "r²SCAN+rVV10 single point of a slab in our DFT code, 3 runs (90 to 218 atoms): 62 to 364 s each on 16 vCPUs (AMD EPYC, Intel Xeon)."]}